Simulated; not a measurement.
{"step": "Ir(C2H4)* → Ir* + C2H4*", "face": "Ir(211)", "method": "r²SCAN+rVV10 single points in two plane-wave PAW programs, our DFT code and VASP 6.6.1 (at 600 eV, mostly on its GW or hard potentials, with real-space projectors and from a rough start in RPBE), on a saddle and the minima on its two sides, as rev-vdW-DF2 made them from a learned potential's path. They share the slab of 72 atoms, the k-mesh and the smearing. Both values are without spin, so that they can be compared. rev-vdW-DF2 found no moment at the saddle, though r²SCAN may have a lower, magnetic state. The minima needn't be the lowest states of the reactants and products, and a star marks what is adsorbed. This tests the programs, and says nothing of the functional's own error.", "bonded": {"before": "Ir to 5 Ir; C to 1 Ir (×2)", "top": "Ir to 5 Ir; C to 1 Ir (×2)", "after": "Ir to 5 Ir; C to 2 Ir; H to 1 Ir; C to 1 Ir"}, "top_above_the_minimum_before_it_eV": {"our DFT code": 0.145, "VASP": 0.146, "difference": "0.001 eV, 0.7% of their mean size"}, "top_above_the_minimum_after_it_eV": {"our DFT code": 0.277, "VASP": 0.278, "difference": "0.001 eV, 0.4% of their mean size"}, "run_times": ["r²SCAN+rVV10 single point on a slab in our DFT code, with a search for lower electronic states, 3 runs (79 atoms): 205 to 288 s each on 16 vCPUs (AMD EPYC)."]}